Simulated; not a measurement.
{"step": "SiBrCl3* → SiBrCl2* + Cl*", "face": "TiSi(210)", "method": "r²SCAN+rVV10 single points in two plane-wave PAW programs, our DFT code and VASP 6.6.1 (at 600 eV, mostly on its GW or hard potentials, with real-space projectors and from a rough start in RPBE), on a saddle and the minima on its two sides, as rev-vdW-DF2 made them from a learned potential's path. They share the slab of 64 atoms, the k-mesh and the smearing. Both values are without spin, so that they can be compared. rev-vdW-DF2 found no moment at the saddle, though r²SCAN may have a lower, magnetic state. The minima needn't be the lowest states of the reactants and products, and a star marks what is adsorbed. This tests the programs, and says nothing of the functional's own error.", "bonded": {"before": "Cl to 1 Ti", "top": "Cl to 1 Ti (×2)", "after": "Si to 1 Si; Cl to 1 Ti (×2)"}, "top_above_the_minimum_before_it_eV": {"our DFT code": 0.404, "VASP": 0.407, "difference": "0.003 eV, 0.7% of their mean size"}, "top_above_the_minimum_after_it_eV": {"our DFT code": 1.374, "VASP": 1.381, "difference": "0.007 eV, 0.5% of their mean size"}, "run_times": ["r²SCAN+rVV10 single point on a slab in our DFT code, with a search for lower electronic states, 3 runs (69 atoms): 158 to 322 s each on 16 vCPUs (AMD EPYC, Intel Xeon)."]}